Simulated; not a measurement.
{"formula": "Cs6RaBr8", "space_group": "R-3", "property": "effective masses", "method": {"name": "r²SCAN+rVV10 without spin–orbit coupling or phonons, as the bare bands' conductivity masses, averaged over each edge's carriers at 300 K", "program": "The DFT code and BoltzTraP2 26.3.1"}, "notes": ["A carrier's mass is the harmonic mean over directions.", "The distance to the next band is the least at one k-point, among the states within 0.1 eV of the edge.", "Spin–orbit coupling on its heavy atoms can change the masses markedly.", "Spin–orbit coupling splits a degenerate valence top, and can make the holes' density-of-states mass lighter.", "Values are capped at 50 mₑ. A heavier mass is only rough, and the interpolation's noise can make it far too light.", "Coordinates of k are in the reciprocal axes of the conventional cell.", "The remaining notes are on the crystal's structure and ground state.", "Nearly all the compounds of Ra from which the hull is built are copies of like elements' compounds, so a missing competing phase is likelier than usual.", "The gap of a halide in r²SCAN+rVV10 is typically 25 to 35% too narrow, by our tests.", "With spin–orbit coupling a gap in r²SCAN+rVV10 is usually too narrow, so it needn't be nearer the real one than the gap without."], "caution": "Some of these results are doubtful; see the notes after them.", "structure": {"cell": {"a": 10.534, "c": 21.158}, "sites": [["Cs", "18f", 0.0137, 0.4049, 0.92], ["Ra", "3a", 0, 0, 0], ["Br", "6c", 0, 0, 0.3407], ["Br", "18f", 0.0074, 0.2613, 0.0859]], "relaxed_in": "r²SCAN+rVV10", "starting_structure": "a guess, made by putting other elements into another crystal's structure, with its cell estimated from like compounds, by learned potentials and a fit to DFT's volumes"}, "values": {"electron_mass_mₑ": 0.4, "electron_density_of_states_mass_mₑ": 0.39, "effective_density_of_conduction_states_at_300_K_per_cm3": 6.1e+18, "conduction_bottom_at": "Γ", "distance_to_the_next_conduction_band_eV": 0.93, "hole_mass_mₑ": 13, "hole_masses_by_direction_mₑ": {"in the ab plane": 9.3, "along c": "over 50"}, "hole_density_of_states_mass_mₑ": 15, "effective_density_of_valence_states_at_300_K_per_cm3": 1.5e+21, "valence_top_at": "zone-boundary point k = (0, 0, 1.5)", "distance_to_the_next_valence_band_eV": 0.0}, "ground_state": {"method": "r²SCAN+rVV10", "program": "dft", "energy_above_hull_meV_per_atom": 60, "magnetic_order": "none"}, "notes_on_the_results": {"notes": ["Holes, whose edge lies at the zone-boundary point k = (0, 0, 1.5): 9.27 mₑ in the ab plane and 63 along c, with a harmonic mean of 13.0. Their density-of-states mass, with all bands and valleys, is 15.3 mₑ. Two bands meet at the edge, to within 5 meV."], "on_the_method": {"known_error": "We have no test on bands as narrow as its holes', whose masses depend strongly on the functional, and whose real carriers often hop as small polarons, while in our tests the electrons' masses of 12 semiconductors were 8% off HSE06's."}}, "run_times": {"this_property": ["r²SCAN+rVV10 single point with band energies, 6 runs (15 atoms, 3×3×3 k-mesh): from 17 s (bands at 16 k-points) to 1.8 min (bands at 320 k-points) on 16 vCPUs (Intel Xeon), summing to 6.2 min.", "BoltzTraP2, band interpolation and Boltzmann transport (15 atoms, 9 bands, 271 irreducible k-points): 7 s on 4 vCPUs (Intel Xeon).", "Together these used 99 vCPU-minutes."]}}